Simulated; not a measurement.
{"material": "P4/nmm CaHCl(001) on Pnma NdGaO₃(001)", "family": "junctions of semiconductors and insulators", "design": {"substrate": "NdGaO3", "film": "CaHCl", "fit": 1}, "method": "One abrupt interface between two stoichiometric slabs in vacuum, at 0 K, with the film strained to the substrate. Indices are on the axes of each space group's standard setting. Each crystal was relaxed beforehand in r²SCAN+rVV10 in VASP. The learned potential PET-MAD ranked its faces and endings, and with D3 chose the arrangement, and but for magnetic metals and some other magnets set the film's thinning and inner displacements and each slab's far face, which DFT holds as they are. r²SCAN+rVV10 in our DFT code (PAW, 480 eV, dipole correction) relaxed up to 6 Å on each side of the interface, and the same atoms of each slab alone, for up to three pairs of endings. The values are those of the pair with the highest work of separation less the cost of its two cuts, which is the potential's less what the bare slabs gain in DFT. Band edges are those of the unstrained bulk crystals in HSE06, plus any spin–orbit shift from r²SCAN in VASP, lined up by the atoms' potentials in each slab's middle, and followed to the interface along any field there.", "check_against_measurements": {"summary": "The valence offsets were compared with published measurements on 103 pairs, whatever face was measured, and the conduction offsets on 40, many of them derived from measured gaps. They were 0.91 and 0.93 eV off (root mean square). Half of the valence offsets were within 0.38 eV, but 19 missed by over 1 eV, and the worst by 3.9 eV. Sorted afterwards, those with a face that is said to be made neutral by a partly filled plane, or with a warning of a field, did no better than predicting no change, and those with a gap of over 6 eV were about 1.2 eV off. The work and the dipole are unchecked. About a fifth of the library was added after this comparison: most of its magnets, ordered alloys and semimetals, every crystal of over 24 atoms, and those with Pr, Nd or a noble gas.", "properties": {"valence offset": {"bar": "missed, with a mean error in a change of 0.92 eV, against a bar of 0.35 and 1.76 for predicting no change", "least_change_taken_as_resolved": "0.95 eV"}, "conduction offset": {"bar": "missed, with a mean error in a change of 0.70 eV, against a bar of 0.35 and 1.42 for predicting no change", "least_change_taken_as_resolved": "0.95 eV"}}}, "warnings": ["The 4f electrons of Nd are held in the core, as for a trivalent atom, by pslibrary's PAW files with an added f projector that was set by agreement with VASP.", "In real NdGaO₃, 4f levels can lie inside this gap, which may then be narrower by half an eV or more, and neither code has them.", "Nothing tests how far the two crystals would react in time, or whether this interface could be grown. Other faces, endings or oxygen contents can give very different values."], "substrate": {"formula": "NdGaO3", "space_group": "Pnma", "lattice_lengths_A": [5.503, 7.708, 5.423], "face": "(001)", "cells_in_the_ending": 1, "outer_planes_before_relaxing": "O₂, O at 0.7 Å, Nd₂Ga₂ at 1.1 Å, O at 1.6 Å", "on_the_relaxed_bare_face": "each element's outermost atom lies at a depth of 0.0 Å for O, 0.9 Å for Nd and 1.0 Å for Ga", "hse06_gap_eV": 5.67, "r2scan_rvv10_gap_without_spin_orbit_coupling_eV": 4.63, "spin_orbit_coupling_included": true, "bare_ionisation_energy_eV": 7.66, "bare_electron_affinity_eV": 1.98}, "film": {"formula": "CaHCl", "space_group": "P4/nmm", "lattice_lengths_A": [3.808, 3.808, 6.808], "face": "(001)", "cells_in_the_ending": 1, "outer_planes_before_relaxing": "Cl, Ca at 1.1 Å, H₂ at 2.4 Å", "on_the_relaxed_bare_face": "each element's outermost atom lies at a depth of 0.0 Å for Cl, 1.2 Å for Ca and 2.5 Å for H", "note": "The lattice lengths are the unstrained crystal's, and the bare levels the strained film's.", "hse06_gap_eV": 4.92, "r2scan_rvv10_gap_without_spin_orbit_coupling_eV": 4.17, "spin_orbit_coupling_included": false, "bare_ionisation_energy_eV": 7.17, "bare_electron_affinity_eV": 2.25}, "fit": "6 cells of CaHCl(001) on 2 of NdGaO₃(001), with [100] along [010], in 84.8 Å² and 248 atoms; the film is strained by +1.2% and −3.7% in the plane and +1.9% along its normal", "values": {"valence_offset_eV": 1.15, "conduction_offset_eV": 0.4, "work_of_separation_J_per_m2": 0.55, "shortest_distance_across_A": 2.48, "interface_dipole_eV": 0.66, "alignment": "staggered (type II), with the lower conduction edge in NdGaO₃ and the higher valence edge in CaHCl"}, "standard_errors": {}, "definitions": {"valence_offset_eV": "The film's valence edge less the substrate's.", "conduction_offset_eV": "The film's conduction edge less the substrate's.", "work_of_separation_J_per_m2": "The energy to part the interface into two relaxed slabs, with the film still strained.", "shortest_distance_across_A": "The shortest distance between an atom of the substrate and one of the film.", "interface_dipole_eV": "How far joining raises the film's levels against the substrate's, from where a common vacuum level puts them."}, "search": ["the learned potential PET-MAD, with D3's dispersion, relaxed 32 placings of 2 pairs of endings, and has a work of separation of 0.66 J/m² for this one", "NdGaO₃ ends, before relaxing and in one cell of its face, in O₂, O at 0.7 Å, Nd₂Ga₂ at 1.1 Å, O at 1.6 Å", "CaHCl ends, before relaxing and in one cell of its face, in Cl, Ca at 1.1 Å, H₂ at 2.4 Å", "the potential has no spin, and was given La in place of Nd"], "other_endings": ["in the same DFT with NdGaO₃ ending in O, O at 0.4 Å, O at 1.1 Å, Nd₂Ga₂ at 1.6 Å (the cut goes through a plane of O₂, and leaves it partly filled, with O), which ranks 0.16 J/m² behind: valence offset +0.82 eV, conduction offset +0.07 eV, dipole +0.05 eV and work of separation 0.41 J/m², with a bare ionisation energy of 7.94 eV for NdGaO₃ and Ca–O nearest across (its joined cell's furthest atom, of O, moved 1.11 Å)"], "bonding": "shortest distance across 2.48 Å (Ca–O, the film's atom first); contacts within 1.17 times their covalent radii and 0.7 Å of both atoms' shortest: Ca–O 2.4 per nm² at 2.48 Å, Cl–Nd 4.7 per nm² at 2.89–3.12 Å", "structure": {"cell_A": [[0.0, 7.708, 0.0], [-11.005, 0.0, 0.0], [0.0, 0.0, 53.76]], "symbols": "O O O Nd Ga Ga Nd O O O O O O Nd Ga Ga Nd O O O O O O Nd Ga Ga Nd O O O O O O Nd Ga Ga Nd O O O O O O Nd Ga Ga Nd O O O O O O Nd Ga Ga Nd O O O O O O Nd Ga Ga Nd O O O O O O Nd Ga Ga Nd O O O O O O Nd Ga Ga Nd O O O O O O Nd Ga Ga Nd O O O O O O Nd Ga Ga Nd O O O O O O Nd Ga Ga Nd O O O O O O Nd Ga Ga Nd O O O O O O Nd Ga Ga Nd O O O Cl Ca H H Ca Cl Cl Ca H H Ca Cl Cl Ca H H Ca Cl Cl Ca H H Ca Cl Cl Ca H H Ca Cl Cl Ca H H Ca Cl Cl Ca H H Ca Cl Cl Ca H H Ca Cl Cl Ca H H Ca Cl Cl Ca H H Ca Cl Cl Ca H H Ca Cl Cl Ca H H Ca Cl Cl Ca H H Ca Cl Cl Ca H H Ca Cl Cl Ca H H Ca Cl Cl Ca H H Ca Cl Cl Ca H H Ca Cl Cl Ca H H Ca Cl", "substrate_atoms": 140, "positions_from_the_learned_potential_A": [[-3.68, 3.81, 7.39], [-3.68, 0.04, 7.39], [-5.73, 5.78, 7.99], [-2.67, 1.93, 8.32], [-5.28, 7.65, 8.39], [-5.29, 3.92, 8.39], [-2.75, 5.78, 8.3], [-0.12, 1.93, 8.43], [-1.46, 4.0, 9.54], [-1.46, 7.56, 9.54], [-4.29, 4.1, 10.01], [-4.29, 7.46, 10.01], [-2.83, 1.93, 10.74], [-0.17, 5.78, 11.06], [-2.73, 0.01, 11.13], [-2.73, 3.84, 11.13], [-5.38, 1.93, 11.06], [-2.65, 5.78, 11.45], [-1.16, 3.56, 12.3], [-1.16, 0.29, 12.3], [-3.91, 3.52, 12.72], [-3.91, 0.33, 12.72], [-5.41, 5.78, 13.43], [-2.51, 1.93, 13.81], [-5.5, 0.0, 13.87], [-5.5, 3.85, 13.87], [-3.0, 5.78, 13.92], [-0.09, 1.93, 14.3], [-1.59, 4.18, 15.01], [-1.59, 7.38, 15.01], [-4.34, 4.18, 15.43], [-4.34, 7.38, 15.43], [-2.85, 1.93, 16.15], [-0.24, 5.78, 16.52], [-2.75, 0.0, 16.58], [-2.75, 3.85, 16.58], [-5.26, 1.93, 16.64], [-2.66, 5.78, 17.01], [-1.16, 3.52, 17.73], [-1.16, 0.33, 17.73], [-3.91, 3.52, 18.15], [-3.91, 0.33, 18.15], [-5.41, 5.78, 18.86], [-2.51, 1.93, 19.23], [-5.5, 0.0, 19.29], [-5.5, 3.85, 19.29], [-3.0, 5.78, 19.35], [-0.09, 1.93, 19.72], [-1.55, 4.11, 20.47], [-1.55, 7.46, 20.47], [-4.32, 4.13, 20.84], [-4.32, 7.43, 20.84], [-2.86, 1.93, 21.79], [-0.09, 5.78, 22.15], [-2.75, 7.68, 22.01], [-2.75, 3.88, 22.01], [-5.34, 1.93, 22.1], [-2.61, 5.78, 22.35], [-1.2, 3.62, 23.19], [-1.2, 0.23, 23.19], [-3.99, 3.81, 23.6], [-3.99, 0.04, 23.61], [-5.58, 5.78, 24.48], [-2.75, 1.93, 24.77], [-5.61, 0.03, 24.69], [-5.62, 3.83, 24.7], [-2.75, 5.78, 24.8], [-10.79, 1.93, 25.02], [-1.87, 3.85, 25.85], [-1.86, 0.01, 25.85], [-9.18, 3.81, 7.39], [-9.18, 0.04, 7.39], [-0.23, 5.78, 7.99], [-8.17, 1.93, 8.32], [-10.79, 7.65, 8.39], [-10.79, 3.92, 8.39], [-8.25, 5.78, 8.3], [-5.62, 1.93, 8.43], [-6.96, 4.0, 9.54], [-6.96, 7.56, 9.54], [-9.79, 4.1, 10.01], [-9.79, 7.46, 10.01], [-8.33, 1.93, 10.74], [-5.67, 5.78, 11.06], [-8.23, 0.01, 11.13], [-8.23, 3.84, 11.13], [-10.88, 1.93, 11.06], [-8.15, 5.78, 11.45], [-6.67, 3.56, 12.3], [-6.67, 0.29, 12.3], [-9.41, 3.52, 12.72], [-9.41, 0.33, 12.72], [-10.91, 5.78, 13.43], [-8.01, 1.93, 13.81], [0.0, 0.0, 13.87], [0.0, 3.85, 13.87], [-8.5, 5.78, 13.92], [-5.6, 1.93, 14.3], [-7.09, 4.18, 15.01], [-7.09, 7.38, 15.01], [-9.85, 4.18, 15.43], [-9.85, 7.38, 15.43], [-8.35, 1.93, 16.15], [-5.75, 5.78, 16.52], [-8.25, 0.0, 16.58], [-8.25, 3.85, 16.58], [-10.76, 1.93, 16.64], [-8.16, 5.78, 17.01], [-6.66, 3.52, 17.73], [-6.66, 0.33, 17.73], [-9.41, 3.52, 18.15], [-9.41, 0.33, 18.15], [-10.91, 5.78, 18.86], [-8.01, 1.93, 19.23], [0.0, 0.0, 19.29], [0.0, 3.85, 19.29], [-8.5, 5.78, 19.35], [-5.6, 1.93, 19.72], [-7.07, 4.11, 20.48], [-7.07, 7.45, 20.48], [-9.83, 4.14, 20.88], [-9.84, 7.43, 20.89], [-8.43, 1.93, 21.81], [-5.64, 5.78, 22.04], [-8.28, 7.69, 22.03], [-8.29, 3.87, 22.04], [-10.88, 1.92, 22.1], [-8.17, 5.78, 22.37], [-6.77, 3.61, 23.19], [-6.78, 0.25, 23.19], [-9.46, 3.82, 23.79], [-9.46, 0.04, 23.8], [-0.06, 5.78, 24.71], [-8.15, 1.93, 24.79], [-0.21, 0.05, 24.82], [-0.21, 3.8, 24.82], [-8.16, 5.78, 24.82], [-5.31, 1.93, 24.77], [-6.97, 3.88, 25.98], [-6.97, 7.68, 25.98], [-6.34, 0.0, 46.37], [-4.51, 5.78, 45.2], [-6.34, 5.78, 43.88], [-4.51, 7.7, 43.88], [-6.35, 7.7, 42.55], [-4.51, 5.77, 41.47], [-6.34, 7.7, 39.37], [-4.5, 5.78, 38.29], [-6.34, 5.78, 36.95], [-4.5, 7.7, 36.95], [-6.34, 7.7, 35.61], [-4.51, 5.77, 34.53], [-6.34, 7.7, 32.43], [-4.52, 5.78, 31.18], [-6.34, 5.78, 29.83], [-4.52, 7.69, 29.85], [-6.42, 0.0, 28.34], [-4.37, 5.78, 27.41], [-2.67, 0.0, 46.37], [-0.84, 5.78, 45.2], [-2.67, 5.78, 43.88], [-0.84, 7.7, 43.88], [-2.68, 7.7, 42.55], [-0.84, 5.77, 41.47], [-2.67, 7.7, 39.37], [-0.84, 5.78, 38.29], [-2.67, 5.78, 36.95], [-0.84, 7.7, 36.95], [-2.67, 7.7, 35.61], [-0.84, 5.77, 34.53], [-2.67, 7.7, 32.43], [-0.89, 5.78, 31.4], [-2.68, 5.78, 29.98], [-0.91, 7.7, 30.16], [-2.56, 7.71, 28.58], [-0.68, 5.78, 27.88], [-10.01, 0.0, 46.37], [-8.18, 5.78, 45.2], [-10.01, 5.78, 43.88], [-8.18, 7.7, 43.88], [-10.01, 7.7, 42.55], [-8.17, 5.77, 41.47], [-10.01, 7.7, 39.37], [-8.17, 5.78, 38.29], [-10.01, 5.78, 36.95], [-8.17, 7.7, 36.95], [-10.01, 7.7, 35.61], [-8.17, 5.77, 34.53], [-10.01, 7.7, 32.43], [-8.1, 5.78, 31.35], [-10.0, 5.78, 30.23], [-8.09, 0.0, 30.05], [-10.04, 0.01, 29.05], [-8.48, 5.78, 27.77], [-6.34, 3.86, 46.37], [-4.51, 1.92, 45.2], [-6.34, 1.92, 43.88], [-4.51, 3.85, 43.88], [-6.35, 3.85, 42.55], [-4.51, 1.92, 41.47], [-6.34, 3.85, 39.37], [-4.5, 1.92, 38.29], [-6.34, 1.92, 36.95], [-4.5, 3.85, 36.95], [-6.34, 3.85, 35.61], [-4.51, 1.92, 34.53], [-6.34, 3.85, 32.43], [-4.52, 1.93, 31.16], [-6.35, 1.92, 29.84], [-4.52, 3.87, 29.85], [-6.42, 3.85, 28.33], [-4.32, 1.92, 27.53], [-2.67, 3.86, 46.37], [-0.84, 1.92, 45.2], [-2.67, 1.92, 43.88], [-0.84, 3.85, 43.88], [-2.68, 3.85, 42.55], [-0.84, 1.92, 41.47], [-2.67, 3.85, 39.37], [-0.84, 1.92, 38.29], [-2.67, 1.92, 36.95], [-0.84, 3.85, 36.95], [-2.67, 3.85, 35.61], [-0.84, 1.92, 34.53], [-2.67, 3.85, 32.43], [-0.89, 1.93, 31.39], [-2.66, 1.92, 30.01], [-0.91, 3.86, 30.16], [-2.56, 3.86, 28.58], [-0.7, 1.93, 27.94], [-10.01, 3.86, 46.37], [-8.18, 1.92, 45.2], [-10.01, 1.92, 43.88], [-8.18, 3.85, 43.88], [-10.01, 3.85, 42.55], [-8.17, 1.92, 41.47], [-10.01, 3.85, 39.37], [-8.17, 1.92, 38.29], [-10.01, 1.92, 36.95], [-8.17, 3.85, 36.95], [-10.01, 3.85, 35.61], [-8.17, 1.92, 34.53], [-10.01, 3.85, 32.43], [-8.1, 1.93, 31.35], [-9.98, 1.93, 30.24], [-8.09, 3.85, 30.05], [-10.04, 3.85, 29.05], [-8.46, 1.93, 27.75]], "relaxed_positions_A": [[-3.68, 3.81, 7.39], [-3.68, 0.04, 7.39], [-5.73, 5.78, 7.99], [-2.67, 1.93, 8.32], [-5.28, 7.65, 8.39], [-5.29, 3.92, 8.39], [-2.75, 5.78, 8.3], [-0.12, 1.93, 8.43], [-1.46, 4.0, 9.54], [-1.46, 7.56, 9.54], [-4.29, 4.1, 10.01], [-4.29, 7.46, 10.01], [-2.83, 1.93, 10.74], [-0.17, 5.78, 11.06], [-2.73, 0.01, 11.13], [-2.73, 3.84, 11.13], [-5.38, 1.93, 11.06], [-2.65, 5.78, 11.45], [-1.16, 3.56, 12.3], [-1.16, 0.29, 12.3], [-3.91, 3.52, 12.72], [-3.91, 0.33, 12.72], [-5.41, 5.78, 13.43], [-2.51, 1.93, 13.81], [-5.5, 0.0, 13.87], [-5.5, 3.85, 13.87], [-3.0, 5.78, 13.92], [-0.09, 1.93, 14.3], [-1.59, 4.18, 15.01], [-1.59, 7.38, 15.01], [-4.34, 4.18, 15.43], [-4.34, 7.38, 15.43], [-2.85, 1.93, 16.15], [-0.24, 5.78, 16.52], [-2.75, 0.0, 16.58], [-2.75, 3.85, 16.58], [-5.26, 1.93, 16.64], [-2.66, 5.78, 17.01], [-1.16, 3.52, 17.73], [-1.16, 0.33, 17.73], [-3.91, 3.52, 18.15], [-3.91, 0.33, 18.15], [-5.41, 5.78, 18.86], [-2.51, 1.93, 19.23], [-5.5, 0.0, 19.29], [-5.5, 3.85, 19.29], [-3.0, 5.78, 19.35], [-0.09, 1.93, 19.72], [-1.6, 4.14, 20.4], [-1.6, 7.42, 20.4], [-4.33, 4.18, 20.84], [-4.33, 7.38, 20.84], [-2.9, 1.93, 21.66], [-0.15, 5.78, 22.06], [-2.74, 7.68, 21.98], [-2.74, 3.88, 21.98], [-5.27, 1.93, 22.07], [-2.54, 5.78, 22.37], [-1.14, 3.55, 23.05], [-1.14, 0.31, 23.05], [-3.94, 3.8, 23.57], [-3.94, 0.06, 23.57], [-5.62, 5.78, 24.33], [-2.73, 1.93, 24.73], [-5.59, 0.04, 24.59], [-5.59, 3.82, 24.59], [-2.69, 5.78, 24.75], [-10.7, 1.93, 24.9], [-1.81, 3.84, 25.69], [-1.81, 0.02, 25.69], [-9.18, 3.81, 7.39], [-9.18, 0.04, 7.39], [-0.23, 5.78, 7.99], [-8.17, 1.93, 8.32], [-10.79, 7.65, 8.39], [-10.79, 3.92, 8.39], [-8.25, 5.78, 8.3], [-5.62, 1.93, 8.43], [-6.96, 4.0, 9.54], [-6.96, 7.56, 9.54], [-9.79, 4.1, 10.01], [-9.79, 7.46, 10.01], [-8.33, 1.93, 10.74], [-5.67, 5.78, 11.06], [-8.23, 0.01, 11.13], [-8.23, 3.84, 11.13], [-10.88, 1.93, 11.06], [-8.15, 5.78, 11.45], [-6.67, 3.56, 12.3], [-6.67, 0.29, 12.3], [-9.41, 3.52, 12.72], [-9.41, 0.33, 12.72], [-10.91, 5.78, 13.43], [-8.01, 1.93, 13.81], [0.0, 0.0, 13.87], [0.0, 3.85, 13.87], [-8.5, 5.78, 13.92], [-5.6, 1.93, 14.3], [-7.09, 4.18, 15.01], [-7.09, 7.38, 15.01], [-9.85, 4.18, 15.43], [-9.85, 7.38, 15.43], [-8.35, 1.93, 16.15], [-5.75, 5.78, 16.52], [-8.25, 0.0, 16.58], [-8.25, 3.85, 16.58], [-10.76, 1.93, 16.64], [-8.16, 5.78, 17.01], [-6.66, 3.52, 17.73], [-6.66, 0.33, 17.73], [-9.41, 3.52, 18.15], [-9.41, 0.33, 18.15], [-10.91, 5.78, 18.86], [-8.01, 1.93, 19.23], [0.0, 0.0, 19.29], [0.0, 3.85, 19.29], [-8.5, 5.78, 19.35], [-5.6, 1.93, 19.72], [-7.11, 4.14, 20.41], [-7.11, 7.42, 20.41], [-9.85, 4.18, 20.88], [-9.85, 7.38, 20.88], [-8.45, 1.93, 21.67], [-5.69, 5.78, 21.95], [-8.28, 7.69, 22.0], [-8.28, 3.88, 22.0], [-10.8, 1.93, 22.05], [-8.09, 5.78, 22.37], [-6.72, 3.53, 23.08], [-6.72, 0.33, 23.08], [-9.39, 3.82, 23.75], [-9.39, 0.04, 23.75], [-0.14, 5.78, 24.5], [-8.1, 1.93, 24.72], [-0.17, 0.07, 24.69], [-0.17, 3.79, 24.69], [-8.07, 5.78, 24.75], [-5.24, 1.93, 24.7], [-6.97, 3.88, 25.85], [-6.97, 7.69, 25.85], [-6.38, 0.01, 46.3], [-4.55, 5.78, 45.13], [-6.38, 5.78, 43.81], [-4.55, 7.71, 43.81], [-6.39, 7.71, 42.48], [-4.55, 5.78, 41.4], [-6.38, 7.71, 39.3], [-4.55, 5.78, 38.22], [-6.38, 5.78, 36.88], [-4.55, 7.71, 36.88], [-6.38, 7.71, 35.54], [-4.55, 5.78, 34.46], [-6.38, 7.71, 32.36], [-4.57, 5.78, 31.15], [-6.38, 5.78, 29.72], [-4.57, 7.69, 29.78], [-6.45, 0.01, 28.27], [-4.36, 5.78, 27.24], [-2.72, 0.01, 46.3], [-0.88, 5.78, 45.13], [-2.72, 5.78, 43.81], [-0.88, 7.71, 43.81], [-2.72, 7.71, 42.48], [-0.88, 5.78, 41.4], [-2.71, 7.71, 39.3], [-0.88, 5.78, 38.22], [-2.71, 5.78, 36.88], [-0.88, 7.71, 36.88], [-2.71, 7.71, 35.54], [-0.88, 5.78, 34.46], [-2.71, 7.71, 32.36], [-0.92, 5.78, 31.38], [-2.72, 5.78, 29.93], [-0.93, 7.7, 30.1], [-2.6, 7.71, 28.59], [-0.75, 5.78, 27.77], [-10.05, 0.01, 46.3], [-8.22, 5.78, 45.13], [-10.05, 5.78, 43.81], [-8.22, 7.71, 43.81], [-10.06, 7.71, 42.48], [-8.22, 5.78, 41.4], [-10.05, 7.71, 39.3], [-8.21, 5.78, 38.22], [-10.05, 5.78, 36.88], [-8.21, 7.71, 36.88], [-10.05, 7.71, 35.54], [-8.22, 5.78, 34.46], [-10.05, 7.71, 32.36], [-8.15, 5.78, 31.29], [-10.04, 5.78, 30.13], [-8.13, -0.0, 29.94], [-10.1, 0.0, 28.95], [-8.54, 5.78, 27.61], [-6.38, 3.86, 46.3], [-4.55, 1.93, 45.13], [-6.38, 1.93, 43.81], [-4.55, 3.85, 43.81], [-6.39, 3.85, 42.48], [-4.55, 1.92, 41.4], [-6.38, 3.85, 39.3], [-4.55, 1.93, 38.22], [-6.38, 1.93, 36.88], [-4.55, 3.85, 36.88], [-6.38, 3.85, 35.54], [-4.55, 1.92, 34.46], [-6.38, 3.85, 32.36], [-4.57, 1.93, 31.13], [-6.39, 1.93, 29.74], [-4.57, 3.87, 29.78], [-6.45, 3.85, 28.27], [-4.3, 1.93, 27.42], [-2.72, 3.86, 46.3], [-0.88, 1.93, 45.13], [-2.72, 1.93, 43.81], [-0.88, 3.85, 43.81], [-2.72, 3.85, 42.48], [-0.88, 1.92, 41.4], [-2.71, 3.85, 39.3], [-0.88, 1.93, 38.22], [-2.71, 1.93, 36.88], [-0.88, 3.85, 36.88], [-2.71, 3.85, 35.54], [-0.88, 1.92, 34.46], [-2.71, 3.85, 32.36], [-0.92, 1.93, 31.37], [-2.71, 1.93, 29.97], [-0.93, 3.87, 30.1], [-2.6, 3.85, 28.59], [-0.76, 1.93, 27.84], [-10.05, 3.86, 46.3], [-8.22, 1.93, 45.13], [-10.05, 1.93, 43.81], [-8.22, 3.85, 43.81], [-10.06, 3.85, 42.48], [-8.22, 1.92, 41.4], [-10.05, 3.85, 39.3], [-8.21, 1.93, 38.22], [-10.05, 1.93, 36.88], [-8.21, 3.85, 36.88], [-10.05, 3.85, 35.54], [-8.22, 1.92, 34.46], [-10.05, 3.85, 32.36], [-8.15, 1.93, 31.3], [-10.02, 1.93, 30.14], [-8.13, 3.86, 29.94], [-10.1, 3.85, 28.95], [-8.5, 1.93, 27.59]], "largest_force_eV_per_A": 0.061}, "run_times": ["structure search with the learned potential PET-MAD and D3 (248 atoms): 563 s on 16 vCPUs (AMD EPYC).", "r²SCAN+rVV10 potentials and edges of a bulk crystal in our DFT code, 2 runs (6 to 20 atoms): 4 to 6 s each on 16 vCPUs (AMD EPYC).", "HSE06 band edges of a bulk crystal in our DFT code (20 atoms): 39 s on 60 vCPUs (Intel Xeon).", "HSE06 band edges of a bulk crystal in our DFT code (6 atoms): 6 s on 16 vCPUs (AMD EPYC).", "r²SCAN+rVV10 relaxation of a slab in our DFT code, 5 runs (108 to 248 atoms): 44 to 1,206 s each on 16 vCPUs (AMD EPYC, Intel Xeon).", "r²SCAN+rVV10 single point of a slab in our DFT code, 5 runs (108 to 248 atoms): 89 to 586 s each on 16 vCPUs (Intel Xeon)."]}